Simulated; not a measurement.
{"property": "local vibrational modes of a defect", "host": "orthorhombic Si₂N₂O", "formula": "Si2N2O", "defect": "B on a site of Si paired with an interstitial H", "symbol": "B_Si–H_i", "charge": "0", "space_group_of_the_host": "Cmc2_1", "series": ["Local modes of an interstitial H paired with another defect, in orthorhombic Si₂N₂O", "Local modes of B_Si–H_i in orthorhombic Si₂N₂O, by charge", "Local modes of B_Si–H_i(0) across hosts"], "method": "Every value is calculated by DFT, and not measured, in the plane-wave PAW program VASP 6.6.1, and is in the meta-GGA r²SCAN unless it's under another method's name. The cell has 80 sites, on the lattice of r²SCAN in our DFT code, with one mean-value k-point, a cutoff of 500 eV and the PAW files B_GW, H_GW, N_GW_new, O_GW_new and Si. Each run began with a rough one in PBEsol. The form and spin that it starts from were the lowest at this charge in HSE06, in a search of many sites, shapes and spins in our DFT code, on an earlier build, in which this charge is stable for some Fermi levels. That leaves out states whose carrier spreads into the host's bands. Such a search misses a lower form in about 4% of cases. r²SCAN relaxed that start, and moved each light atom (H#2 and B#1) by ±0.02 Å along three axes. The other force constants began as the perfect supercell's in r²SCAN, with guessed springs for new bonds. Those that a local mode needs were then calculated, by further moves along it, until at least 95% of it lay along calculated moves. That analysis is by our own code. To compare methods, the screened hybrid HSE06 and the GGAs PBEsol and RPBE were each set to relax the defect in that cell, and to move it there along the highest of those modes, up to three (only the highest of a degenerate set), allowing for a small change in their shape. All keep that one lattice. Each method's own would change its values. A stretch's anharmonic levels solve Schrödinger's equation on r²SCAN's curve along that mode alone. That leaves out its coupling to bends, rotation and the neighbours' own motion, which matters most for H between two atoms or in a strong hydrogen bond. There is no dispersion term, spin–orbit coupling, temperature or zero-point expansion of the lattice.", "lab_check": "For modes of H, r²SCAN passed a check against 43 measured lines, mostly stretches, in Si, Ge, III–V and II–VI compounds and oxides. Taking the anharmonic fundamental where one is given, it was 3.3% off on average and 12% at worst, and its changes between defects in one host were 15% off, with the right sign in all 61 that were over 3%. Ten of those stretches have only a harmonic value, which was 5% too high on average. With the same anharmonic shifts, HSE06 was about 4% off (mostly too high), PBEsol 6% (mostly too low) and RPBE 3%. For modes of heavier atoms, r²SCAN passed a check against 45 measured lines in semiconductors, with none in an oxide. It found no mode for one. Its harmonic values of the rest were 2.0% off on average and 9% at worst, and its changes between defects in one host were 8% off, with the right sign in 269 of the 270 that were over 3%. HSE06 was about 2% off, and PBEsol and RPBE 3 to 4% too low. Over both H and heavier atoms, 45 isotope shifts were 4.6% off. Most of the measured lines were read in abstracts, reviews and tables, and no mode in a gap of the host's bands was among them.", "known_error": "In 95 defects in oxides, nitrides and other crystals with wide gaps, a cell of about twice this size changed local modes by 0.5% on average and 2.6% at most, but for one that relaxed otherwise. A 2×2×2 k-mesh changed those of about 120 defects by 0.2% on average and 3% at most. Harder PAW files at 950 eV changed 115 defects' modes by 0.5% on average and 7% at most. Moving every atom changed three defects' by at most 0.2%. A mode near a band's edge can count as local in one cell and not in another, and one can be missed if it's weakly localised, above all in a gap, or if it lies mostly on a displaced neighbour. Under 1,000 cm⁻¹ HSE06's values, which come from its forces, are now and then rough. ", "definitions": "A local mode here lies outside the perfect crystal's phonon bands (over 1% above their top, or in a gap and 2.5% clear of them), and has at least 30% of its kinetic energy on the light atoms and their neighbours. The defect's other atoms may have modes of their own, which are given apart, and only where they were calculated and lie over 2% above the bands. The point group is that of the atoms within about 3 Å of the defect, to 0.05 Å. Modes that it makes degenerate are given as one, at their mean, since the cell's shape and its k-points can split them, and can lower the point group too. Wavenumbers are harmonic unless they're called anharmonic, and are for each element's commonest isotope. Whether a mode shows in infrared absorption or Raman scattering isn't calculated. A light atom's force constants and own wavenumbers are with every other atom held, along its three principal axes, and aren't lines of a spectrum. Its quartiles are those of the wavenumbers among which its kinetic energy along that axis is shared once all atoms move. Inside the host's bands these are rough, since they rest mostly on the perfect crystal's force constants, and are no sharp lines. A small v is a vacancy.", "structure_in_r²SCAN": {"shape": "One B lies 0.61 Å from a 4-fold site of Si, with 3 N at 1.48 to 1.49 Å. One H lies between the sites, with 1 O at 0.96 Å. Those two atoms are 2.60 Å apart.", "point_group": "C1", "atoms_Å": {"B#1": "0.000 0.000 0.000", "H#2": "-2.098 1.439 0.541", "O#3": "-2.287 0.505 0.404", "N#4": "-0.060 -0.056 -1.480", "N#5": "-0.087 -1.286 0.739", "N#6": "0.367 1.248 0.728", "Si#7": "-3.844 0.134 0.047"}, "largest_force_left_eV/Å": 0.007}, "electrons_in_r²SCAN": {"net_spin_μB": 0, "least_gap_within_one_spin_at_the_k_point_eV": 6.04, "energies_of_other_net_spins_above_it_unrelaxed_eV": {"2 μB": 5.99}}, "top_of_the_host's_phonon_bands_in_r²SCAN": "1209 cm⁻¹, from the force constants of a perfect cell of 160 sites. Those lack the long-range field of the longest longitudinal optical waves, which may lie higher, or in a gap. Without that field a gap among the optical bands can also close, and a mode in it then isn't listed.", "local_modes": [{"r²SCAN_wavenumber_cm⁻¹": 3796, "degeneracy": 1, "lies": "214% above the host's phonon bands", "motion": "It mainly stretches O#3–H#2.", "shares_of_its_kinetic_energy": {"H#2": 0.94, "O#3": 0.06}, "moves_for_a_longest_of_1": {"H#2": "0.21 0.97 0.15", "O#3": "-0.01 -0.06 -0.01"}, "changes_of_bonds_with_those_moves": {"H#2–O#3": 1.06}, "isotopes_in_r²SCAN": [{"change": "D in place of H at H#2", "wavenumber_cm⁻¹": 2764, "shift_cm⁻¹": -1032.4, "ratio_of_H's_to_D's": 1.374}, {"change": "¹⁸O in place of ¹⁶O at O#3", "wavenumber_cm⁻¹": 3784, "shift_cm⁻¹": -12.4}], "anharmonic_in_r²SCAN": {"fundamental_cm⁻¹": 3640, "change_from_the_harmonic_%": -4.1, "first_overtone_cm⁻¹": 7121, "fundamental_with_D_cm⁻¹": 2682, "ratio_of_H's_to_D's": 1.357, "change_in_O#3–H#2_in_Å_and_energy_in_eV": ["-0.246 2.952", "-0.123 0.514", "0.000 0.000", "0.123 0.291", "0.246 0.909", "0.369 1.621"]}, "by_method_cm⁻¹": {"r²SCAN": 3796, "HSE06": 3867, "PBEsol": 3667, "RPBE": 3724}, "methods'_range_as_%_of_their_mean": 5.3}, {"r²SCAN_wavenumber_cm⁻¹": 857, "degeneracy": 1, "lies": "in the gap between the host's phonon bands, from 768 to 890 cm⁻¹", "shares_of_its_kinetic_energy": {"O#3": 0.37, "H#2": 0.22, "Si#7": 0.16, "N#5": 0.05, "N#6": 0.02, "N#4": 0.02}, "moves_for_a_longest_of_1": {"B#1": "0.08 -0.03 0.00", "H#2": "-0.94 0.31 -0.12", "O#3": "0.32 0.00 0.06", "N#4": "-0.01 0.01 -0.08", "N#5": "0.04 -0.11 -0.03", "N#6": "-0.05 -0.02 0.07", "Si#7": "-0.16 0.01 -0.01"}, "isotopes_in_r²SCAN": [{"change": "D in place of H at H#2", "no_value": "It then mixes with other modes, or no longer counts as local."}, {"change": "¹⁸O in place of ¹⁶O at O#3", "wavenumber_cm⁻¹": 837, "shift_cm⁻¹": -19.2}], "by_method_cm⁻¹": {"r²SCAN": 857, "HSE06": 859, "PBEsol": 828, "RPBE": 840}, "methods'_range_as_%_of_their_mean": 3.7}], "light_atoms_in_r²SCAN": [{"atom": "H#2", "neighbours_Å": {"O#3": 0.962}, "nearest_N_O_or_F_that_it_faces": "N#6, at 2.48 Å from it and 2.78 Å from O#3, with an angle of 98° at the H", "principal_axes": [{"axis": "-0.22 -0.96 -0.15", "force_constant_eV/Å²": 50.3, "own_wavenumber_cm⁻¹": 3685, "quartiles_cm⁻¹": [3800, 3800, 3800]}, {"axis": "-0.96 0.24 -0.13", "force_constant_eV/Å²": 2.64, "own_wavenumber_cm⁻¹": 844, "quartiles_cm⁻¹": [860, 900, 910]}, {"axis": "-0.16 -0.11 0.98", "force_constant_eV/Å²": 0.37, "own_wavenumber_cm⁻¹": 317, "quartiles_cm⁻¹": [280, 310, 330]}], "harmonic_zero_point_energy_saved_by_D_meV": 85}, {"atom": "B#1", "neighbours_Å": {"N#4": 1.483, "N#5": 1.486, "N#6": 1.49}, "principal_axes": [{"axis": "0.00 -0.29 0.96", "force_constant_eV/Å²": 37.9, "own_wavenumber_cm⁻¹": 967, "quartiles_cm⁻¹": [710, 1030, 1160]}, {"axis": "0.16 0.94 0.29", "force_constant_eV/Å²": 37.3, "own_wavenumber_cm⁻¹": 960, "quartiles_cm⁻¹": [740, 1030, 1160]}, {"axis": "0.99 -0.15 -0.05", "force_constant_eV/Å²": 12.1, "own_wavenumber_cm⁻¹": 546, "quartiles_cm⁻¹": [360, 610, 610]}]}], "bonds_by_method_Å": {"H#2–O#3": {"r²SCAN": 0.962, "HSE06": 0.959, "PBEsol": 0.974, "RPBE": 0.968}, "H#2···N#6": {"r²SCAN": 2.48, "HSE06": 2.47, "PBEsol": 2.435, "RPBE": 2.543}, "mean from B#1 to N#4, N#5 and N#6": {"r²SCAN": 1.486, "HSE06": 1.483, "PBEsol": 1.487, "RPBE": 1.491}}, "host_crystal": {"primitive_cell_Å": ["0.0000 0.0000 4.8559", "4.4423 2.7505 0.0000", "-4.4423 2.7505 0.0000"], "supercell_matrices": {"80 sites": [[0, 2, 0], [1, -1, -2], [-2, 1, 0]]}}, "run_times": ["r²SCAN relaxation, force constants and local modes, in VASP, in the small cell (81 atoms): 2,157 s on 16 vCPUs (AMD EPYC).", "HSE06 relaxation and displacements, in VASP, in the small cell (81 atoms): 757 s on 32 vCPUs (Intel Xeon).", "PBEsol relaxation and displacements, in VASP, in the small cell (81 atoms): 538 s on 16 vCPUs (AMD EPYC).", "RPBE relaxation and displacements, in VASP, in the small cell (81 atoms): 551 s on 16 vCPUs (AMD EPYC).", "r²SCAN single point at another spin, in VASP, in the small cell (81 atoms): 80 s on 16 vCPUs (AMD EPYC)."]}